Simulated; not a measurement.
{"formula": "TcO(SO4)", "space_group": "C2/c", "property": "effective masses", "method": {"name": "r²SCAN without spin–orbit coupling or phonons, as the bare bands' conductivity masses, averaged over each edge's carriers at 300 K", "program": "The DFT code and BoltzTraP2 26.3.1"}, "notes": ["A carrier's mass is the harmonic mean over directions.", "The distance to the next band is the least at one k-point, among the states within 0.1 eV of the edge.", "A density-of-states mass is that of one band with both spins which would hold as many carriers.", "The moments are held in their order, which a real crystal may have lost at 300 K. Another order, even of nearly the same energy, can halve or double a heavy mass.", "Values are capped at 50 mₑ. A heavier mass is only rough, and the interpolation's noise can make it far too light.", "The remaining notes are on the crystal's structure and ground state.", "r²SCAN can choose the wrong magnetic order, or give one to a crystal that really has none."], "caution": "Some of these results are doubtful; see the notes after them.", "values": {"electron_mass_mₑ": 3.6, "electron_masses_by_direction_mₑ": {"along a": 1.2, "along c": "over 50", "along b": "over 50"}, "electron_density_of_states_mass_mₑ": 6.5, "effective_density_of_conduction_states_at_300_K_per_cm3": 4.2e+20, "conduction_bottom_at": "Γ", "distance_to_the_next_conduction_band_of_its_spin_eV": 0.0, "distance_to_the_conduction_bottom_of_the_other_spin_eV": 0.61, "hole_mass_mₑ": 1.7, "hole_masses_by_direction_mₑ": {"along [101]": 0.59, "along b": 13, "at 28° from the normal to the bc plane": 49}, "hole_density_of_states_mass_mₑ": 3.0, "effective_density_of_valence_states_at_300_K_per_cm3": 1.3e+20, "valence_top_at": "Γ", "distance_to_the_next_valence_band_of_its_spin_eV": 0.46, "distance_to_the_valence_top_of_the_other_spin_eV": 0.18}, "structure": {"cell": {"a": 5.144, "b": 13.869, "c": 9.625, "beta": 88.92}, "sites": [["Tc", "4c", 0.25, 0.25, 0], ["Tc", "4e", 0, 0.583, 0.25], ["S", "8f", 0.2387, 0.1096, 0.5662], ["O", "8f", 0.0272, 0.147, 0.9076], ["O", "8f", 0.075, 0.3101, 0.409], ["O", "8f", 0.197, 0.3309, 0.8451], ["O", "8f", 0.2244, 0.4673, 0.3338], ["O", "8f", 0.2569, 0.0721, 0.4222]], "relaxed_in": "r²SCAN", "starting_structure": "a guess, made by putting other elements into another crystal's structure, and relaxing or resizing it with learned potentials"}, "ground_state": {"method": "r²SCAN", "program": "dft", "energy_above_hull_meV_per_atom": 0, "magnetic_order": "ferrimagnetic"}, "notes_on_the_results": {"notes": ["Electrons, whose edge lies at Γ: 1.22 mₑ along a, 77 along c and 330 along b, with a harmonic mean of 3.59. Their density-of-states mass, that of one band with both spins which would hold as many carriers as all their valleys do, is 6.50 mₑ. At the edge's own wavevector, the next band of its spin lies 0.04 eV higher. Among the states within 0.1 eV of the edge, that vertical distance falls to zero. The other spin's edge lies about 0.61 eV higher.", "The gap of these bands, 0.60 eV, is well under HSE06's, 1.88, but HSE06 can overstate the gaps of such compounds, so either may be the nearer.", "The real crystal may be a metal, without these band edges.", "The remaining notes are on the crystal's structure and ground state.", "Without a U, the gap in r²SCAN of a compound with moments on an open d shell can be several times too narrow."], "on_the_method": {"known_error": "We have no test on magnets or on bands as narrow as its electrons', whose masses depend strongly on the functional, and whose real carriers often hop as small polarons."}}, "run_times": {"this_property": ["r²SCAN single point with band energies, 5 runs (28 atoms, 108 k-points, spin-polarised): from 52 s (bands at 267 k-points) to 2.4 min (bands at 320 k-points) on 16 vCPUs (Intel Xeon), summing to 7.4 min.", "BoltzTraP2, band interpolation and Boltzmann transport (28 atoms, 6 bands, 565 irreducible k-points): 7 s on 4 vCPUs (AMD EPYC).", "Together these used 2.0 vCPU-hours."]}}